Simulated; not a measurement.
{"series": "Local modes of N_P(0) across hosts", "what_changes": "the host", "about": "These values are gathered from the members' own records, and the series may have further members that aren't given here. A pair of members is compared in the methods that have both. The methods disagree on it if two put it in opposite orders, each by more than any stated margin, and it's otherwise too close to tell if one is within that margin. Signs are counted likewise. A percentage is null where the mean size is within the margin. Agreement between methods doesn't show that they're right.", "quantities": [{"quantity": "the harmonic wavenumber of the highest local vibrational mode of the defect's light atoms and their neighbours, in cm⁻¹", "methods_and_checks": ["Plane-wave PAW DFT in VASP, by finite displacements, in cells of 64 to 224 sites. Each method relaxes the defect itself, on one fixed lattice. A mode counts as local only outside the host's phonon bands, so a defect with none may still vibrate faster than one whose mode lies in a gap between them. Another method's value is for the mode that is highest in r²SCAN, though it may not be that method's own highest. It's r²SCAN's value times their ratio, which may be from a smaller cell or fewer k-points. A small v is a vacancy. For modes of heavier atoms, r²SCAN passed a check against 45 measured lines in semiconductors, with none in an oxide. It found no mode for one. Its harmonic values of the rest were 2.0% off on average and 9% at worst, and its changes between defects in one host were 8% off, with the right sign in 269 of the 270 that were over 3%. HSE06 was about 2% off, and PBEsol and RPBE 3 to 4% too low."], "members": [{"member": "zinc-blende GaP", "note": "In r²SCAN it lies 20% above the host's phonon bands. The light atom with the largest share is N (91%), which is nearest to Ga at 2.07 Å and Ga at 2.07 Å.", "r²SCAN": 479.0, "HSE06": 486.0, "PBEsol": 463.0, "RPBE": 469.0}, {"member": "zinc-blende InP", "note": "In r²SCAN it lies 27% above the host's phonon bands. The light atom with the largest share is N (94%), which is nearest to In at 2.26 Å and In at 2.26 Å.", "r²SCAN": 435.0, "HSE06": 441.0, "PBEsol": 425.0, "RPBE": 426.0}], "agreement": {"margin": 10.0, "all methods": {"on_each_member's_sign": {"agree": 2, "disagree": 0}, "on_each_pair's_order": {"agree": 1, "disagree": 0}}, "HSE06 against r²SCAN": {"on_each_member's_sign": {"agree": 2, "disagree": 0}, "on_each_pair's_order": {"agree": 1, "disagree": 0}, "mean_difference": 6.5, "mean_absolute_difference_as_percent_of_the_mean_size": 1.4, "mean_absolute_difference_in_changes_between_members_as_percent_of_their_mean_size": 2.3}, "PBEsol against r²SCAN": {"on_each_member's_sign": {"agree": 2, "disagree": 0}, "on_each_pair's_order": {"agree": 1, "disagree": 0}, "mean_difference": -13.0, "mean_absolute_difference_as_percent_of_the_mean_size": 2.8, "mean_absolute_difference_in_changes_between_members_as_percent_of_their_mean_size": 13.6}, "RPBE against r²SCAN": {"on_each_member's_sign": {"agree": 2, "disagree": 0}, "on_each_pair's_order": {"agree": 1, "disagree": 0}, "mean_difference": -9.5, "mean_absolute_difference_as_percent_of_the_mean_size": 2.1, "mean_absolute_difference_in_changes_between_members_as_percent_of_their_mean_size": 2.3}}}]}